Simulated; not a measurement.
{"property": "local vibrational modes of a defect", "host": "wurtzite AlN", "formula": "AlN", "defect": "C on a site of N paired with an interstitial H", "symbol": "C_N–H_i", "charge": "0", "space_group_of_the_host": "P6_3mc", "series": ["Local modes of an interstitial H paired with another defect, in wurtzite AlN", "Local modes of C_N–H_i in wurtzite AlN, by charge", "Local modes of C_N–H_i(0) across hosts"], "method": "Every value is calculated by DFT, and not measured, in the plane-wave PAW program VASP 6.6.1, and is in the meta-GGA r²SCAN unless it's under another method's name. The cell has 72 sites, on the lattice of r²SCAN in our DFT code, with one mean-value k-point, a cutoff of 500 eV and the PAW files Al, C_GW_new, H_GW and N_GW_new. Each run began with a rough one in PBEsol. The form and spin that it starts from were the lowest at this charge in HSE06, in a search of many sites, shapes and spins in our DFT code, on an earlier build, in which this charge is stable for some Fermi levels. That leaves out states whose carrier spreads into the host's bands. Such a search misses a lower form in about 4% of cases. r²SCAN relaxed that start, and moved each light atom (H#2 and C#1) by ±0.02 Å along three axes. The other force constants began as the perfect supercell's in r²SCAN, with guessed springs for new bonds. Those that a local mode needs were then calculated, by further moves along it, until at least 95% of it lay along calculated moves. That analysis is by our own code. To compare methods, the screened hybrid HSE06 and the GGAs PBEsol and RPBE were each set to relax the defect in that cell, and to move it there along the highest of those modes, up to three (only the highest of a degenerate set), allowing for a small change in their shape. All keep that one lattice. Each method's own would change its values. A stretch's anharmonic levels solve Schrödinger's equation on r²SCAN's curve along that mode alone. That leaves out its coupling to bends, rotation and the neighbours' own motion, which matters most for H between two atoms or in a strong hydrogen bond. There is no dispersion term, spin–orbit coupling, temperature or zero-point expansion of the lattice.", "lab_check": "For modes of H, r²SCAN passed a check against 43 measured lines, mostly stretches, in Si, Ge, III–V and II–VI compounds and oxides. Taking the anharmonic fundamental where one is given, it was 3.3% off on average and 12% at worst, and its changes between defects in one host were 15% off, with the right sign in all 61 that were over 3%. Ten of those stretches have only a harmonic value, which was 5% too high on average. With the same anharmonic shifts, HSE06 was about 4% off (mostly too high), PBEsol 6% (mostly too low) and RPBE 3%. For modes of heavier atoms, r²SCAN passed a check against 45 measured lines in semiconductors, with none in an oxide. It found no mode for one. Its harmonic values of the rest were 2.0% off on average and 9% at worst, and its changes between defects in one host were 8% off, with the right sign in 269 of the 270 that were over 3%. HSE06 was about 2% off, and PBEsol and RPBE 3 to 4% too low. Over both H and heavier atoms, 45 isotope shifts were 4.6% off. Most of the measured lines were read in abstracts, reviews and tables, and no mode in a gap of the host's bands was among them.", "known_error": "In 95 defects in oxides, nitrides and other crystals with wide gaps, a cell of about twice this size changed local modes by 0.5% on average and 2.6% at most, but for one that relaxed otherwise. A 2×2×2 k-mesh changed those of about 120 defects by 0.2% on average and 3% at most. Harder PAW files at 950 eV changed 115 defects' modes by 0.5% on average and 7% at most. Moving every atom changed three defects' by at most 0.2%. A mode near a band's edge can count as local in one cell and not in another, and one can be missed if it's weakly localised, above all in a gap, or if it lies mostly on a displaced neighbour. Under 1,000 cm⁻¹ HSE06's values, which come from its forces, are now and then rough. ", "definitions": "A local mode here lies outside the perfect crystal's phonon bands (over 1% above their top, or in a gap and 2.5% clear of them), and has at least 30% of its kinetic energy on the light atoms and their neighbours. The defect's other atoms may have modes of their own, which are given apart, and only where they were calculated and lie over 2% above the bands. The point group is that of the atoms within about 3 Å of the defect, to 0.05 Å. Modes that it makes degenerate are given as one, at their mean, since the cell's shape and its k-points can split them, and can lower the point group too. Wavenumbers are harmonic unless they're called anharmonic, and are for each element's commonest isotope. Whether a mode shows in infrared absorption or Raman scattering isn't calculated. A light atom's force constants and own wavenumbers are with every other atom held, along its three principal axes, and aren't lines of a spectrum. Its quartiles are those of the wavenumbers among which its kinetic energy along that axis is shared once all atoms move. Inside the host's bands these are rough, since they rest mostly on the perfect crystal's force constants, and are no sharp lines. A small v is a vacancy.", "structure_in_r²SCAN": {"shape": "One C lies on a 4-fold site of N, with 1 H at 1.09 Å and 4 Al at 1.94 to 1.99 Å. One H lies between the sites, with 1 C at 1.09 Å, 3 Al at 1.96 to 1.99 Å and 2 N at 2.27 Å. Those two atoms are 1.09 Å apart.", "point_group": "Cs", "atoms_Å": {"C#1": "0.000 0.000 0.000", "H#2": "-0.002 1.030 -0.362", "Al#3": "0.002 -1.850 0.595", "Al#4": "-1.657 0.832 0.673", "Al#5": "1.657 0.831 0.673", "Al#6": "0.000 -0.115 -1.990"}, "largest_force_left_eV/Å": 0.009}, "electrons_in_r²SCAN": {"net_spin_μB": 0, "least_gap_within_one_spin_at_the_k_point_eV": 5.49, "energies_of_other_net_spins_above_it_unrelaxed_eV": {"2 μB": 5.46}}, "top_of_the_host's_phonon_bands_in_r²SCAN": "898 cm⁻¹, from the force constants of a perfect cell of 160 sites. Those lack the long-range field of the longest longitudinal optical waves, which may lie higher, or in a gap. Without that field a gap among the optical bands can also close, and a mode in it then isn't listed.", "local_modes": [{"r²SCAN_wavenumber_cm⁻¹": 3066, "degeneracy": 1, "lies": "241% above the host's phonon bands", "motion": "It mainly stretches C#1–H#2.", "shares_of_its_kinetic_energy": {"H#2": 0.92, "C#1": 0.08}, "moves_for_a_longest_of_1": {"C#1": "0.00 -0.08 0.03", "H#2": "0.00 0.94 -0.34"}, "changes_of_bonds_with_those_moves": {"C#1–H#2": 1.08}, "direction_of_H#2's_move": "70° from the c axis", "isotopes_in_r²SCAN": [{"change": "D in place of H at H#2", "wavenumber_cm⁻¹": 2254, "shift_cm⁻¹": -811.5, "ratio_of_H's_to_D's": 1.36}, {"change": "¹³C in place of ¹²C at C#1", "wavenumber_cm⁻¹": 3057, "shift_cm⁻¹": -9.1}], "anharmonic_in_r²SCAN": {"fundamental_cm⁻¹": 2937, "change_from_the_harmonic_%": -4.2, "first_overtone_cm⁻¹": 5747, "fundamental_with_D_cm⁻¹": 2185, "ratio_of_H's_to_D's": 1.345, "change_in_C#1–H#2_in_Å_and_energy_in_eV": ["-0.277 2.218", "-0.138 0.407", "0.000 0.000", "0.138 0.237", "0.277 0.742", "0.415 1.329"]}, "by_method_cm⁻¹": {"r²SCAN": 3066, "HSE06": 3062, "PBEsol": 2914, "RPBE": 2968}, "methods'_range_as_%_of_their_mean": 5.0}], "light_atoms_in_r²SCAN": [{"atom": "H#2", "neighbours_Å": {"C#1": 1.092}, "principal_axes": [{"axis": "0.00 -0.94 0.34", "force_constant_eV/Å²": 32.3, "own_wavenumber_cm⁻¹": 2951, "quartiles_cm⁻¹": [3070, 3070, 3070]}, {"axis": "1.00 -0.02 -0.07", "force_constant_eV/Å²": 2.47, "own_wavenumber_cm⁻¹": 816, "quartiles_cm⁻¹": [810, 890, 890]}, {"axis": "0.08 0.34 0.94", "force_constant_eV/Å²": 2.23, "own_wavenumber_cm⁻¹": 775, "quartiles_cm⁻¹": [720, 820, 870]}], "harmonic_zero_point_energy_saved_by_D_meV": 80}, {"atom": "C#1", "neighbours_Å": {"H#2": 1.092, "Al#3": 1.943, "Al#4": 1.972, "Al#5": 1.972, "Al#6": 1.993}, "principal_axes": [{"axis": "0.00 0.95 -0.31", "force_constant_eV/Å²": 50.1, "own_wavenumber_cm⁻¹": 1066, "quartiles_cm⁻¹": [650, 690, 760]}, {"axis": "1.00 0.00 -0.01", "force_constant_eV/Å²": 19.0, "own_wavenumber_cm⁻¹": 656, "quartiles_cm⁻¹": [630, 660, 740]}, {"axis": "0.01 0.31 0.95", "force_constant_eV/Å²": 17.1, "own_wavenumber_cm⁻¹": 623, "quartiles_cm⁻¹": [560, 610, 690]}]}], "bonds_by_method_Å": {"C#1–H#2": {"r²SCAN": 1.092, "HSE06": 1.095, "PBEsol": 1.11, "RPBE": 1.102}}, "host_crystal": {"primitive_cell_Å": ["3.1071 0.0000 0.0000", "-1.5536 2.6908 0.0000", "0.0000 0.0000 4.9789"], "supercell_matrices": {"72 sites": [[-3, -1, -1], [3, 1, -1], [0, -3, 1]]}}, "run_times": ["r²SCAN relaxation, force constants and local modes, in VASP, in the small cell (73 atoms): 1,803 s on 16 vCPUs (Intel Xeon).", "HSE06 relaxation and displacements, in VASP, in the small cell (73 atoms): 366 s on 16 vCPUs (Intel Xeon).", "PBEsol relaxation and displacements, in VASP, in the small cell (73 atoms): 81 s on 16 vCPUs (AMD EPYC).", "RPBE relaxation and displacements, in VASP, in the small cell (73 atoms): 104 s on 16 vCPUs (AMD EPYC).", "r²SCAN single point at another spin, in VASP, in the small cell (73 atoms): 109 s on 16 vCPUs (Intel Xeon)."]}